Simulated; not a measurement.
{"formula": "Sr9As4S15", "space_group": "R3m", "property": "band gap", "method": {"name": "HSE06, without phonons or spin–orbit coupling, but for the values that name the coupling", "program": "dft", "known_error": "In our tests on 150 semiconductors to which it gave 1 to 4 eV, HSE06 missed the measured gap by 0.3 eV on average, and was up to about 1 eV too narrow in ionic ones."}, "notes": ["Coordinates of k are in the reciprocal axes of the conventional cell."], "structure": {"cell": {"a": 18.093, "c": 7.6}, "sites": [["Sr", "9b", 0.0844, 0.9156, 0], ["Sr", "18c", 0.1065, 0.4221, 0.1534], ["As", "3a", 0, 0, 0.5822], ["As", "9b", 0.1923, 0.8077, 0.7145], ["S", "9b", 0.146, 0.854, 0.3019], ["S", "9b", 0.2522, 0.7478, 0.891], ["S", "9b", 0.2694, 0.7306, 0.3888], ["S", "18c", 0.0264, 0.4197, 0.5011]], "relaxed_in": "r²SCAN+rVV10", "starting_structure": "a guess, made by putting other elements into another crystal's structure, and relaxing or resizing it with learned potentials"}, "values": {"band_gap_eV": 2.78, "gap_type": "indirect", "valence_top_at": "zone-boundary point k = (0, 1, 0.5)", "conduction_bottom_at": "zone-boundary point k = (0.5, 0.5, 0)", "least_direct_gap_eV": 2.98, "least_direct_gap_at": "zone-boundary point k = (0.5, 0.5, 0)", "band_gap_with_spin_orbit_eV": 2.77}, "ground_state": {"method": "r²SCAN+rVV10", "program": "dft", "energy_above_hull_meV_per_atom": 0, "band_gap_eV": 2.2, "magnetic_order": "none"}, "notes_on_the_results": {"notes": ["The gap with spin–orbit coupling is HSE06's, less the 0.01 eV that the coupling takes from the gap in r²SCAN on this structure."]}, "run_times": {"this_property": ["HSE06 single point with band energies (28 atoms, 3×3×3 k-mesh, bands at 3 k-points): 79 s on 32 vCPUs (AMD EPYC).", "r²SCAN single point (28 atoms, 3×3×3 k-mesh): 35 s on 4 vCPUs (AMD EPYC).", "r²SCAN single point (28 atoms, 80 k-points): 17 s on 16 vCPUs (AMD EPYC).", "r²SCAN single point with band energies, 2 runs (28 atoms, 3×3×3 k-mesh): 27 s (bands at 22 k-points) and 36 s (bands at 29 k-points) on 16 vCPUs (AMD EPYC).", "r²SCAN+SOC single point with band energies (28 atoms, 3×3×3 k-mesh, with a search for the band edges over many further k-points): 2.1 min on 16 vCPUs (AMD EPYC).", "Together these used 1.7 vCPU-hours.", "Of these, the runs added for a study of the band edges with spin–orbit coupling (methods run: r²SCAN, r²SCAN+SOC) used 58 vCPU-minutes.", "A calculation may also rest on runs that weren't added for it."]}}